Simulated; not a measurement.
{"series": "Selective deposition: HfCpCl₃ [trichloro(cyclopentadienyl)hafnium] on a layer of each inhibitor on amorphous Si₃N₄ with 4.3 NH₂ and 4.3 NH per nm²", "what_changes": "the inhibitor", "about": "These values are gathered from the members' own records, and the series may have further members that aren't given here. A pair of members is compared in the methods that have both. The methods disagree on it if two put it in opposite orders, each by more than any stated margin, and it's otherwise too close to tell if one is within that margin. Signs are counted likewise. A percentage is null where the mean size is within the margin. Agreement between methods doesn't show that they're right.", "quantities": [{"quantity": "the whole precursor's adsorption energy on the full layer, in eV", "methods_and_checks": ["Plane-wave PAW DFT on slabs in the DFT code. Learned potentials proposed the structures, r²SCAN+rVV10 converged them, and any other method is a single point on those. Energies have no zero-point terms. Each member has the fastest of its searched reactions, by transition-state theory at 250 °C and 10 Pa, so the sort can change along the series. A product can fall back until its by-product leaves, or until a further step uses it up, which is assumed to take a second. An H atom that splits off an arriving molecule on a metal is assumed not to return. The layer is one packing in a small periodic cell, on an ideal slab, and a missing molecule repeats in every cell. A real layer has a range of gaps, and boundaries and dirt, and can spread aside to make room. A co-reactant can also change it, as by hydrolysing a silane's remaining ligands. So these numbers don't say whether a real film grows. No barrier in a layer has been checked against a measurement. Forty cases on layers were searched again, from another seed and with twice the effort. In r²SCAN+rVV10, 76 bound states moved by 0.06 eV on average (5% of the binding), and three were lower by 0.2 to 0.9 eV. 126 reactions' tops moved by 0.15 eV (13% of their mean distance from the gas's level): 12 were lower by 0.2 to 1.3 eV, and 14 higher by 0.2 to 1.0. So the fastest rate at 250 °C moved over a hundredfold on 17 of 75 faces. Both searches share their potentials and their rules for sites, and can miss the same path. These are calculated steps on ideal slabs, and no forecast of whether or where a film grows, even where the methods agree. A rule that we built on such steps called 22 of 50 published cases of selective deposition rightly (44%), where always saying “no selectivity” gets 25."], "members": [{"member": "AcOH [acetic acid]", "r²SCAN+rVV10": -1.01, "rev-vdW-DF2": -0.72, "optB88-vdW": -1.05, "HSE06-D3(BJ)": -1.03, "ωB97M-V": -1.27}, {"member": "Hacac [acetylacetone (enol)]", "r²SCAN+rVV10": -1.16, "rev-vdW-DF2": -1.0, "optB88-vdW": -1.23, "HSE06-D3(BJ)": -1.17, "ωB97M-V": -1.18}], "agreement": {"margin": 0.1, "all methods": {"on_each_member's_sign": {"agree": 2, "disagree": 0}, "on_each_pair's_order": {"agree": 0, "disagree": 0, "too_close_to_tell": 1}}, "rev-vdW-DF2 against r²SCAN+rVV10": {"on_each_member's_sign": {"agree": 2, "disagree": 0}, "on_each_pair's_order": {"agree": 1, "disagree": 0}, "mean_difference": 0.225, "mean_absolute_difference_as_percent_of_the_mean_size": 20.7, "mean_absolute_difference_in_changes_between_members_as_percent_of_their_mean_size": 86.7}, "optB88-vdW against r²SCAN+rVV10": {"on_each_member's_sign": {"agree": 2, "disagree": 0}, "on_each_pair's_order": {"agree": 1, "disagree": 0}, "mean_difference": -0.055, "mean_absolute_difference_as_percent_of_the_mean_size": 5.1, "mean_absolute_difference_in_changes_between_members_as_percent_of_their_mean_size": 20.0}, "HSE06-D3(BJ) against r²SCAN+rVV10": {"on_each_member's_sign": {"agree": 2, "disagree": 0}, "on_each_pair's_order": {"agree": 1, "disagree": 0}, "mean_difference": -0.015, "mean_absolute_difference_as_percent_of_the_mean_size": 1.4, "mean_absolute_difference_in_changes_between_members_as_percent_of_their_mean_size": 6.7}, "ωB97M-V against r²SCAN+rVV10": {"on_each_member's_sign": {"agree": 2, "disagree": 0}, "on_each_pair's_order": {"agree": 0, "disagree": 0, "too_close_to_tell": 1}, "mean_difference": -0.14, "mean_absolute_difference_as_percent_of_the_mean_size": 12.9, "mean_absolute_difference_in_changes_between_members_as_percent_of_their_mean_size": 160.0}}}, {"quantity": "the energy of the fastest reaction's top on the full layer, from the reactants, in eV", "methods_and_checks": ["Plane-wave PAW DFT on slabs in the DFT code. Learned potentials proposed the structures, r²SCAN+rVV10 converged them, and any other method is a single point on those. Energies have no zero-point terms. Each member has the fastest of its searched reactions, by transition-state theory at 250 °C and 10 Pa, so the sort can change along the series. A product can fall back until its by-product leaves, or until a further step uses it up, which is assumed to take a second. An H atom that splits off an arriving molecule on a metal is assumed not to return. The layer is one packing in a small periodic cell, on an ideal slab, and a missing molecule repeats in every cell. A real layer has a range of gaps, and boundaries and dirt, and can spread aside to make room. A co-reactant can also change it, as by hydrolysing a silane's remaining ligands. So these numbers don't say whether a real film grows. No barrier in a layer has been checked against a measurement. Forty cases on layers were searched again, from another seed and with twice the effort. In r²SCAN+rVV10, 76 bound states moved by 0.06 eV on average (5% of the binding), and three were lower by 0.2 to 0.9 eV. 126 reactions' tops moved by 0.15 eV (13% of their mean distance from the gas's level): 12 were lower by 0.2 to 1.3 eV, and 14 higher by 0.2 to 1.0. So the fastest rate at 250 °C moved over a hundredfold on 17 of 75 faces. Both searches share their potentials and their rules for sites, and can miss the same path. These are calculated steps on ideal slabs, and no forecast of whether or where a film grows, even where the methods agree. A rule that we built on such steps called 22 of 50 published cases of selective deposition rightly (44%), where always saying “no selectivity” gets 25."], "members": [{"member": "AcOH [acetic acid]", "note": "N–H* + HfCpCl₃ → N–Hf(C₅H₅)Cl₂* + HCl.", "r²SCAN+rVV10": 0.78, "rev-vdW-DF2": 1.0, "optB88-vdW": 0.68, "HSE06-D3(BJ)": 0.81, "ωB97M-V": 0.63}, {"member": "Hacac [acetylacetone (enol)]", "note": "[C₅H₇O₂]* + HfCpCl₃ → Cl* + [C₅H₇O₂]Hf(C₅H₅)Cl₂, where the inhibitor's group is in square brackets. Its top is a constrained structure, and no saddle.", "r²SCAN+rVV10": 3.25, "rev-vdW-DF2": 3.36, "optB88-vdW": 3.16, "HSE06-D3(BJ)": 3.37, "ωB97M-V": 3.07}], "agreement": {"margin": 0.1, "all methods": {"on_each_member's_sign": {"agree": 2, "disagree": 0}, "on_each_pair's_order": {"agree": 1, "disagree": 0}}, "rev-vdW-DF2 against r²SCAN+rVV10": {"on_each_member's_sign": {"agree": 2, "disagree": 0}, "on_each_pair's_order": {"agree": 1, "disagree": 0}, "mean_difference": 0.165, "mean_absolute_difference_as_percent_of_the_mean_size": 8.2, "mean_absolute_difference_in_changes_between_members_as_percent_of_their_mean_size": 4.5}, "optB88-vdW against r²SCAN+rVV10": {"on_each_member's_sign": {"agree": 2, "disagree": 0}, "on_each_pair's_order": {"agree": 1, "disagree": 0}, "mean_difference": -0.095, "mean_absolute_difference_as_percent_of_the_mean_size": 4.7, "mean_absolute_difference_in_changes_between_members_as_percent_of_their_mean_size": 0.4}, "HSE06-D3(BJ) against r²SCAN+rVV10": {"on_each_member's_sign": {"agree": 2, "disagree": 0}, "on_each_pair's_order": {"agree": 1, "disagree": 0}, "mean_difference": 0.075, "mean_absolute_difference_as_percent_of_the_mean_size": 3.7, "mean_absolute_difference_in_changes_between_members_as_percent_of_their_mean_size": 3.6}, "ωB97M-V against r²SCAN+rVV10": {"on_each_member's_sign": {"agree": 2, "disagree": 0}, "on_each_pair's_order": {"agree": 1, "disagree": 0}, "mean_difference": -0.165, "mean_absolute_difference_as_percent_of_the_mean_size": 8.2, "mean_absolute_difference_in_changes_between_members_as_percent_of_their_mean_size": 1.2}}}, {"quantity": "the whole precursor's adsorption energy on the layer with one molecule missing, in eV", "methods_and_checks": ["Plane-wave PAW DFT on slabs in the DFT code. Learned potentials proposed the structures, r²SCAN+rVV10 converged them, and any other method is a single point on those. Energies have no zero-point terms. Each member has the fastest of its searched reactions, by transition-state theory at 250 °C and 10 Pa, so the sort can change along the series. A product can fall back until its by-product leaves, or until a further step uses it up, which is assumed to take a second. An H atom that splits off an arriving molecule on a metal is assumed not to return. The layer is one packing in a small periodic cell, on an ideal slab, and a missing molecule repeats in every cell. A real layer has a range of gaps, and boundaries and dirt, and can spread aside to make room. A co-reactant can also change it, as by hydrolysing a silane's remaining ligands. So these numbers don't say whether a real film grows. No barrier in a layer has been checked against a measurement. Forty cases on layers were searched again, from another seed and with twice the effort. In r²SCAN+rVV10, 76 bound states moved by 0.06 eV on average (5% of the binding), and three were lower by 0.2 to 0.9 eV. 126 reactions' tops moved by 0.15 eV (13% of their mean distance from the gas's level): 12 were lower by 0.2 to 1.3 eV, and 14 higher by 0.2 to 1.0. So the fastest rate at 250 °C moved over a hundredfold on 17 of 75 faces. Both searches share their potentials and their rules for sites, and can miss the same path. These are calculated steps on ideal slabs, and no forecast of whether or where a film grows, even where the methods agree. A rule that we built on such steps called 22 of 50 published cases of selective deposition rightly (44%), where always saying “no selectivity” gets 25."], "members": [{"member": "AcOH [acetic acid]", "r²SCAN+rVV10": -1.46, "rev-vdW-DF2": -1.17, "optB88-vdW": -1.5, "HSE06-D3(BJ)": -1.54, "ωB97M-V": -1.71}, {"member": "Hacac [acetylacetone (enol)]", "r²SCAN+rVV10": -1.04, "rev-vdW-DF2": -0.92, "optB88-vdW": -1.14, "HSE06-D3(BJ)": -0.98, "ωB97M-V": -1.07}], "agreement": {"margin": 0.1, "all methods": {"on_each_member's_sign": {"agree": 2, "disagree": 0}, "on_each_pair's_order": {"agree": 1, "disagree": 0}}, "rev-vdW-DF2 against r²SCAN+rVV10": {"on_each_member's_sign": {"agree": 2, "disagree": 0}, "on_each_pair's_order": {"agree": 1, "disagree": 0}, "mean_difference": 0.205, "mean_absolute_difference_as_percent_of_the_mean_size": 16.4, "mean_absolute_difference_in_changes_between_members_as_percent_of_their_mean_size": 40.5}, "optB88-vdW against r²SCAN+rVV10": {"on_each_member's_sign": {"agree": 2, "disagree": 0}, "on_each_pair's_order": {"agree": 1, "disagree": 0}, "mean_difference": -0.07, "mean_absolute_difference_as_percent_of_the_mean_size": 5.6, "mean_absolute_difference_in_changes_between_members_as_percent_of_their_mean_size": 14.3}, "HSE06-D3(BJ) against r²SCAN+rVV10": {"on_each_member's_sign": {"agree": 2, "disagree": 0}, "on_each_pair's_order": {"agree": 1, "disagree": 0}, "mean_difference": -0.01, "mean_absolute_difference_as_percent_of_the_mean_size": 5.6, "mean_absolute_difference_in_changes_between_members_as_percent_of_their_mean_size": 33.3}, "ωB97M-V against r²SCAN+rVV10": {"on_each_member's_sign": {"agree": 2, "disagree": 0}, "on_each_pair's_order": {"agree": 1, "disagree": 0}, "mean_difference": -0.14, "mean_absolute_difference_as_percent_of_the_mean_size": 11.2, "mean_absolute_difference_in_changes_between_members_as_percent_of_their_mean_size": 52.4}}}, {"quantity": "the energy of the fastest reaction's top on the layer with one molecule missing, from the reactants, in eV", "methods_and_checks": ["Plane-wave PAW DFT on slabs in the DFT code. Learned potentials proposed the structures, r²SCAN+rVV10 converged them, and any other method is a single point on those. Energies have no zero-point terms. Each member has the fastest of its searched reactions, by transition-state theory at 250 °C and 10 Pa, so the sort can change along the series. A product can fall back until its by-product leaves, or until a further step uses it up, which is assumed to take a second. An H atom that splits off an arriving molecule on a metal is assumed not to return. The layer is one packing in a small periodic cell, on an ideal slab, and a missing molecule repeats in every cell. A real layer has a range of gaps, and boundaries and dirt, and can spread aside to make room. A co-reactant can also change it, as by hydrolysing a silane's remaining ligands. So these numbers don't say whether a real film grows. No barrier in a layer has been checked against a measurement. Forty cases on layers were searched again, from another seed and with twice the effort. In r²SCAN+rVV10, 76 bound states moved by 0.06 eV on average (5% of the binding), and three were lower by 0.2 to 0.9 eV. 126 reactions' tops moved by 0.15 eV (13% of their mean distance from the gas's level): 12 were lower by 0.2 to 1.3 eV, and 14 higher by 0.2 to 1.0. So the fastest rate at 250 °C moved over a hundredfold on 17 of 75 faces. Both searches share their potentials and their rules for sites, and can miss the same path. These are calculated steps on ideal slabs, and no forecast of whether or where a film grows, even where the methods agree. A rule that we built on such steps called 22 of 50 published cases of selective deposition rightly (44%), where always saying “no selectivity” gets 25."], "members": [{"member": "AcOH [acetic acid]", "note": "N–H* + HfCpCl₃ → N–Hf(C₅H₅)Cl₂* + HCl.", "r²SCAN+rVV10": 0.17, "rev-vdW-DF2": 0.41, "optB88-vdW": 0.1, "HSE06-D3(BJ)": 0.17, "ωB97M-V": 0.02}, {"member": "Hacac [acetylacetone (enol)]", "note": "N–H* + HfCpCl₃ → N–Hf(C₅H₅)Cl₂* + HCl. Its top is a constrained structure, and no saddle.", "r²SCAN+rVV10": 1.19, "rev-vdW-DF2": 1.4, "optB88-vdW": 1.11, "HSE06-D3(BJ)": 1.19, "ωB97M-V": 1.07}], "agreement": {"margin": 0.1, "all methods": {"on_each_member's_sign": {"agree": 1, "disagree": 0, "too_close_to_tell": 1}, "on_each_pair's_order": {"agree": 1, "disagree": 0}}, "rev-vdW-DF2 against r²SCAN+rVV10": {"on_each_member's_sign": {"agree": 2, "disagree": 0}, "on_each_pair's_order": {"agree": 1, "disagree": 0}, "mean_difference": 0.225, "mean_absolute_difference_as_percent_of_the_mean_size": 33.1, "mean_absolute_difference_in_changes_between_members_as_percent_of_their_mean_size": 2.9}, "optB88-vdW against r²SCAN+rVV10": {"on_each_member's_sign": {"agree": 1, "disagree": 0, "too_close_to_tell": 1}, "on_each_pair's_order": {"agree": 1, "disagree": 0}, "mean_difference": -0.075, "mean_absolute_difference_as_percent_of_the_mean_size": 11.0, "mean_absolute_difference_in_changes_between_members_as_percent_of_their_mean_size": 1.0}, "HSE06-D3(BJ) against r²SCAN+rVV10": {"on_each_member's_sign": {"agree": 2, "disagree": 0}, "on_each_pair's_order": {"agree": 1, "disagree": 0}, "mean_difference": 0.0, "mean_absolute_difference_as_percent_of_the_mean_size": 0.0, "mean_absolute_difference_in_changes_between_members_as_percent_of_their_mean_size": 0.0}, "ωB97M-V against r²SCAN+rVV10": {"on_each_member's_sign": {"agree": 1, "disagree": 0, "too_close_to_tell": 1}, "on_each_pair's_order": {"agree": 1, "disagree": 0}, "mean_difference": -0.135, "mean_absolute_difference_as_percent_of_the_mean_size": 19.9, "mean_absolute_difference_in_changes_between_members_as_percent_of_their_mean_size": 2.9}}}]}